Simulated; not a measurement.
{"formula": "FrP", "space_group": "P2_12_12_1", "property": "electric field gradients and quadrupole couplings", "method": {"name": "r²SCAN+rVV10", "program": "dft", "known_error": "In our tests on 74 crystals, 83 quadrupole couplings of various elements lay typically 10% from the measured ones, and within 25% four times in five, though small ones can be far off."}, "notes": ["The gradients are for atoms at rest. Vzz is the tensor's principal value of largest size. A site's number counts its element's sites in the structure's order.", "We haven't compared a gradient at Fr1 and Fr2 with measurement, so the known error doesn't cover it.", "The values leave out spin–orbit coupling.", "The remaining notes are on the crystal's structure and ground state.", "Nearly all the compounds of Fr from which the hull is built are copies of like elements' compounds, so a missing competing phase is likelier than usual."], "caution": "Some of these results are doubtful; see the notes after them.", "structure": {"cell": {"a": 6.248, "b": 7.168, "c": 12.963}, "sites": [["Fr", "4a", 0.1159, 0.1301, 0.413], ["Fr", "4a", 0.1523, 0.3617, 0.7848], ["P", "4a", 0.112, 0.602, 0.5269], ["P", "4a", 0.1491, 0.189, 0.0857]], "relaxed_in": "r²SCAN+rVV10", "starting_structure": "a guess, made by putting other elements into another crystal's structure, with its cell estimated from like compounds, by learned potentials and a fit to DFT's volumes"}, "values": {"sites": {"Fr1": {"Vzz_1e21_V_per_m2": -17.9, "asymmetry": 0.78, "Vzz_axis": "at 42° to its shortest bond (to P)"}, "Fr2": {"Vzz_1e21_V_per_m2": 29.5, "asymmetry": 0.87, "Vzz_axis": "at 69° to its shortest bond (to P)"}, "P1": {"Vzz_1e21_V_per_m2": -11.3, "asymmetry": 0.66}, "P2": {"Vzz_1e21_V_per_m2": -10.6, "asymmetry": 0.63}}}, "ground_state": {"method": "r²SCAN+rVV10", "program": "dft", "energy_above_hull_meV_per_atom": 18, "magnetic_order": "none"}, "notes_on_the_results": {"notes": ["Where the asymmetry is near 1, Vzz's sign and axis say little.", "The remaining notes are on the crystal's structure and ground state.", "At its size, the gap in r²SCAN+rVV10 is typically 20 to 40% too narrow, by our tests, and can be under half the real one."]}, "run_times": {"this_property": ["r²SCAN+rVV10 single point with electric field gradients (16 atoms, 64 k-points): 23 s on 16 vCPUs (Intel Xeon)."]}}